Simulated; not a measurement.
{"property": "how strain changes a point defect's energies", "host": "β-Si3N4", "formula": "Si3N4", "defect": "Ag on a site of Si", "symbol": "Ag_Si", "method": "Plane-wave PAW DFT, in a supercell of 168 sites with one k-point away from Γ, Gaussian smearing of 0.01 eV and no symmetry, at 0 K and without vibrations, dispersion or spin–orbit coupling. Each charge starts from its own lowest site, structure and spin, which a search of many sites, rebonded shapes and random moves had found in r²SCAN and HSE06, without strain. HSE06 relaxed the atoms to 0.005 eV/Å without strain, and to 0.01 at each strain of the series. DD-r²SCAN and r²SCAN each moved the atoms again, without strain. Each method has its own lattice and elastic constants, and its cutoff's middle is 510 eV in HSE06, 570 eV in DD-r²SCAN and 570 eV in r²SCAN. DD-r²SCAN is a dielectric-dependent global hybrid on r²SCAN, whose 24.8% of exact exchange is the inverse of r²SCAN's optical permittivity. Each relaxed cell was searched for lower electronic states, with an open shell's net spin held. A strained one starts from the unstrained structure and magnetic order, so another form may come lower under strain. Dipoles come from the stress less the perfect supercell's, averaged over the defect's own symmetry. Charged formation energies have Kumagai and Oba's correction, with r²SCAN's static permittivity and its slope in the strain. Their dipoles take the band edge's own slope, in place of the program's estimated offset.", "known_error": "Against measurements, and as a share of their mean size, HSE06 missed the volumes of 12 dopants in Si, Ge, GaAs and diamond by 20% on average, the pressure shifts of 16 levels in Si, Ge, GaAs and InP by 19%, and the traceless dipoles of 6 defects in Si and diamond by 26%, with every clear sign right. Most of those levels' shifts are largely the band's own. No other host was checked, and so no oxide or nitride.", "definitions": "Strain and stress are positive in tension. The conventional cell's a lies along x and its b in the plane of x and y, and tensors are listed as xx, yy, zz, yz, xz and xy. The elastic dipole is minus the formation energy's slope in the strain, with the atoms' chemical potentials fixed. The relaxation volume is that energy's slope in the pressure, where 1 Å³ is 6.24 meV/GPa. It's the crystal's change of volume at a fixed number of sites. An atom's listed neighbours are only its nearest, and may leave out bonds that are over about a tenth longer. A charged defect's values depend on where its electrons go, and have the Fermi level tied to the valence band's top unless they name the conduction band. Where a strain splits either edge, dipoles and slopes take its mean, while the series takes the highest valence state and the lowest conduction one. Under biaxial strain the crystal is a film on the named plane with a free face, and under uniaxial stress a bar along the named direction with free sides, both by linear elasticity. Slopes are for the printed orientation under each equivalent plane or direction. The series takes at each sign the one that lowers the energy most, as if the defect could turn. Each charge is oriented and turned by itself, so the difference of two charges' printed slopes needn't be a level's. The values hold only for the printed form and its copies under the host's symmetry. Any form on an unlike site or along an unlike bond wasn't strained, though it can lie close in energy and have slopes of the other sign.", "notes": ["By the search it can also take the charge 0 and +1, at which it wasn't strained.", "All the methods share a supercell and k-point that needn't have the host's symmetry. Where an unpaired electron has nearly equal orbitals to choose from, that can pick one or turn the dipole.", "At a biaxial strain of -2% in HSE06, the charge -3 may have changed its form, as an atom moved 0.33 Å."], "host_crystal": {"space_group": "P6_3/m", "a_b_c_Å": {"HSE06": [7.598, 7.598, 2.903], "DD-r²SCAN": [7.566, 7.566, 2.892], "r²SCAN": [7.605, 7.605, 2.906]}, "volume_per_atom_Å3": {"HSE06": 10.36, "DD-r²SCAN": 10.24, "r²SCAN": 10.4}, "bulk_modulus_GPa": {"HSE06": 257, "DD-r²SCAN": 269, "r²SCAN": 254}, "elastic_constants_in_HSE06_GPa": {"C11": 439, "C12": 199, "C13": 116, "C33": 571, "C44": 109, "C66": 120}, "band_gap_eV": {"HSE06": 5.78, "DD-r²SCAN": 7.01, "r²SCAN": 4.99}, "gap_under_pressure_meV_per_GPa": {"HSE06": 13.8, "DD-r²SCAN": 14.1, "r²SCAN": 14.4}, "dipole_to_add_per_unit_charge_for_the_conduction_band_in_HSE06_eV": [-4.3, -4.3, 21.1, 0.0, 0.0, 0.0]}, "states": [{"charge": -1, "net_spin_μB": 2, "structure_in_HSE06": {"point_group_within_0.04_Å": "m", "in_words": "One Ag has 4 N at 2.02 to 2.08 Å, and lies 0.18 Å from a site of Si, which in the perfect crystal has 4 neighbours at a mean 1.73 Å. The host's other largest moves are N by 0.37 Å and N by 0.37 Å. The largest moments, in μB, are 0.66 on Ag, 0.34 on N, 0.31 on N and 0.15 on N.", "nearest_atoms_Å": ["Ag 0.00 0.00 0.00", "N -0.83 0.44 -1.79", "N -0.82 0.44 1.79", "N 0.43 -1.99 0.00", "N 1.96 0.67 0.00"]}, "Bader_charges_and_volumes_in_HSE06": "Ag +0.90 e and 14.7 Å³; the perfect host's N -2.39 e and 15.7 Å³; the perfect host's Si +3.19 e and 3.2 Å³", "elastic_dipole_eV": {"HSE06": [19.1, 14.5, 28.1, 0.0, 0.0, -2.9], "DD-r²SCAN": [19.7, 14.6, 29.4, 0.0, 0.0, -3.0], "r²SCAN": [19.9, 15.0, 28.0, 0.0, 0.0, -2.8]}, "relaxation_volume_Å3": {"HSE06": 12.7, "DD-r²SCAN": 12.5, "r²SCAN": 13.1}, "relaxation_volume_with_the_Fermi_level_at_the_conduction_band_Å3": {"HSE06": 10.4, "DD-r²SCAN": 10.2, "r²SCAN": 10.8}, "slopes_of_the_formation_energy": {"meV_per_%_of_biaxial_strain": {"(0 0 1)": {"HSE06": -221, "DD-r²SCAN": -225, "r²SCAN": -238}}, "meV_per_%_of_strain_under_uniaxial_stress": {"[1 0 0]": {"HSE06": -96, "DD-r²SCAN": -101, "r²SCAN": -104}, "[1 1 0]": {"HSE06": -12, "DD-r²SCAN": -10, "r²SCAN": -17}, "[0 1 0]": {"HSE06": -83, "DD-r²SCAN": -83, "r²SCAN": -85}}}}, {"charge": -2, "net_spin_μB": 1, "structure_in_HSE06": {"point_group_within_0.04_Å": "m", "in_words": "One Ag has 4 N at 2.04 to 2.09 Å, and lies on a site of Si, which in the perfect crystal has 4 neighbours at a mean 1.73 Å. The host's other largest moves are N by 0.42 Å and N by 0.42 Å. The largest moments, in μB, are 0.43 on Ag and 0.26 on N.", "nearest_atoms_Å": ["Ag 0.00 0.00 0.00", "N -0.32 -2.01 0.00", "N -1.94 0.66 0.00", "N 0.98 0.45 -1.79", "N 0.98 0.45 1.78"]}, "Bader_charges_and_volumes_in_HSE06": "Ag +0.76 e and 15.4 Å³", "elastic_dipole_eV": {"HSE06": [25.9, 17.1, 27.4, 0.0, 0.0, 4.1], "DD-r²SCAN": [26.9, 17.8, 28.9, 0.0, 0.0, 4.3], "r²SCAN": [26.2, 17.7, 27.6, 0.0, 0.0, 4.1]}, "relaxation_volume_Å3": {"HSE06": 14.6, "DD-r²SCAN": 14.5, "r²SCAN": 15.0}, "relaxation_volume_with_the_Fermi_level_at_the_conduction_band_Å3": {"HSE06": 10.1, "DD-r²SCAN": 10.0, "r²SCAN": 10.4}, "slopes_of_the_formation_energy": {"meV_per_%_of_biaxial_strain": {"(0 0 1)": {"HSE06": -318, "DD-r²SCAN": -331, "r²SCAN": -330}}, "meV_per_%_of_strain_under_uniaxial_stress": {"[1 0 0]": {"HSE06": -155, "DD-r²SCAN": -160, "r²SCAN": -156}, "[1 1 0]": {"HSE06": -111, "DD-r²SCAN": -115, "r²SCAN": -115}, "[0 1 0]": {"HSE06": -9, "DD-r²SCAN": -11, "r²SCAN": -15}}}}, {"charge": -3, "net_spin_μB": 0, "structure_in_HSE06": {"point_group_within_0.1_Å": "m", "in_words": "One Ag has 4 N at 2.08 to 2.23 Å, and lies 0.25 Å from a site of Si, which in the perfect crystal has 4 neighbours at a mean 1.73 Å. The host's other largest moves are N by 0.50 Å, N by 0.49 Å and N by 0.33 Å.", "nearest_atoms_Å": ["Ag 0.00 0.00 0.00", "N -2.03 0.48 -0.01", "N 1.00 0.23 -1.83", "N 1.01 0.23 1.83", "N -0.36 -2.20 0.00"]}, "Bader_charges_and_volumes_in_HSE06": "Ag +0.49 e and 17.1 Å³", "elastic_dipole_eV": {"HSE06": [28.4, 21.3, 30.8, 0.0, 0.0, 5.9], "DD-r²SCAN": [29.8, 21.9, 32.5, 0.0, 0.0, 6.2], "r²SCAN": [28.8, 20.5, 30.6, 0.0, 0.0, 6.0]}, "relaxation_volume_Å3": {"HSE06": 16.7, "DD-r²SCAN": 16.6, "r²SCAN": 16.7}, "relaxation_volume_with_the_Fermi_level_at_the_conduction_band_Å3": {"HSE06": 10.0, "DD-r²SCAN": 9.9, "r²SCAN": 9.8}, "slopes_of_the_formation_energy": {"meV_per_%_of_biaxial_strain": {"(0 0 1)": {"HSE06": -371, "DD-r²SCAN": -386, "r²SCAN": -372}}, "meV_per_%_of_strain_under_uniaxial_stress": {"[1 0 0]": {"HSE06": -158, "DD-r²SCAN": -168, "r²SCAN": -167}, "[1 1 0]": {"HSE06": -154, "DD-r²SCAN": -160, "r²SCAN": -151}, "[0 1 0]": {"HSE06": -9, "DD-r²SCAN": -6, "r²SCAN": -4}}}}], "levels": [{"transition": "(-1/-2)", "above_the_valence_band_eV": {"HSE06": 1.9, "DD-r²SCAN": 2.45, "r²SCAN": 1.53}, "growth_of_its_distance_from_the_valence_band_meV_per_GPa": {"HSE06": 12, "DD-r²SCAN": 13, "r²SCAN": 12}, "growth_of_its_distance_from_the_conduction_band_meV_per_GPa": {"HSE06": 2, "DD-r²SCAN": 1, "r²SCAN": 3}}, {"transition": "(-2/-3)", "above_the_valence_band_eV": {"HSE06": 3.2, "DD-r²SCAN": 3.78, "r²SCAN": 2.7}, "growth_of_its_distance_from_the_valence_band_meV_per_GPa": {"HSE06": 13, "DD-r²SCAN": 13, "r²SCAN": 11}, "growth_of_its_distance_from_the_conduction_band_meV_per_GPa": {"HSE06": 1, "DD-r²SCAN": 1, "r²SCAN": 4}}], "agreement_of_the_methods": "Each of the defect's volumes and slopes has 3 methods. Of the 20 that aren't close to zero, they agree on every sign, and their range is a median 5% of the largest size. They agree on the order of the charges' volumes.", "series_in_HSE06": {"hydrostatic_pressure": {"volume_change_%": [-1.5, 0.0, 1.5], "pressure_GPa": [3.96, 0.0, -3.74], "band_gap_eV": [5.837, 5.784, 5.731], "charge_-1": {"change_in_formation_energy_meV": [304, 0, -303], "mean_distance_from_Ag_to_its_4_nearest_N_Å": [2.025, 2.035, 2.046]}, "charge_-2": {"change_in_formation_energy_meV": [347, 0, -349], "mean_distance_from_Ag_to_its_4_nearest_N_Å": [2.054, 2.064, 2.075]}, "charge_-3": {"change_in_formation_energy_meV": [383, 0, -401], "mean_distance_from_Ag_to_its_4_nearest_N_Å": [2.131, 2.13, 2.137]}, "(-1/-2)_above_the_valence_band_eV": [1.948, 1.905, 1.859], "(-2/-3)_above_the_valence_band_eV": [3.234, 3.198, 3.145]}, "biaxial_strain_on_(0 0 1)": {"strain_%": [-2.0, -1.0, 0.0, 1.0, 2.0], "stress_GPa": [-12.24, -6.02, 0.0, 5.8, 11.34], "volume_change_per_unit_strain": 1.59, "band_gap_eV": [5.433, 5.61, 5.784, 5.918, 5.763], "rise_of_the_valence_top_beyond_its_mean_slope_meV": [2, 1, 0, 1, 4], "charge_-1": {"change_in_formation_energy_meV": [392, 208, 0, -235, -500], "mean_distance_from_Ag_to_its_4_nearest_N_Å": [2.016, 2.025, 2.035, 2.046, 2.059]}, "charge_-2": {"change_in_formation_energy_meV": [574, 303, 0, -329, -681], "mean_distance_from_Ag_to_its_4_nearest_N_Å": [2.048, 2.055, 2.064, 2.075, 2.086]}, "charge_-3": {"change_in_formation_energy_meV": [612, 337, 0, -389, -822], "mean_distance_from_Ag_to_its_4_nearest_N_Å": [2.149, 2.135, 2.13, 2.134, 2.143]}, "(-1/-2)_above_the_valence_band_eV": [2.086, 1.999, 1.905, 1.811, 1.723], "(-2/-3)_above_the_valence_band_eV": [3.235, 3.232, 3.198, 3.138, 3.057]}, "uniaxial_stress_along_[1 0 0]_unless_another_is_named": {"strain_%": [-1.0, 0.0, 1.0], "stress_GPa": [-3.38, 0.0, 3.43], "volume_change_per_unit_strain": 0.46, "band_gap_eV": [5.732, 5.784, 5.831], "charge_-1": {"direction": ["[1 1 0]", null, "[1 0 0]"], "change_in_formation_energy_meV": [2, 0, -102], "mean_distance_from_Ag_to_its_4_nearest_N_Å": [2.036, 2.035, 2.041]}, "charge_-2": {"direction": ["[0 1 0]", null, "[1 0 0]"], "change_in_formation_energy_meV": [-7, 0, -163], "mean_distance_from_Ag_to_its_4_nearest_N_Å": [2.064, 2.064, 2.068]}, "charge_-3": {"direction": ["[0 1 0]", null, "[1 0 0]"], "change_in_formation_energy_meV": [-12, 0, -170], "mean_distance_from_Ag_to_its_4_nearest_N_Å": [2.138, 2.13, 2.141]}, "(-1/-2)_above_the_valence_band_eV": [1.895, 1.905, 1.843], "(-2/-3)_above_the_valence_band_eV": [3.193, 3.198, 3.191]}}, "run_times": ["HSE06 relaxation and search for lower states of the perfect supercell, in the DFT code (168 atoms): 25 s on one H200.", "HSE06 relaxation and search for lower states, in the DFT code, 3 runs (168 atoms): 24 to 33 s each on one H200.", "HSE06 relaxations and searches for lower states under strain of the perfect supercell, in the DFT code, 4 runs (168 atoms): 36 to 72 s each on one H200.", "HSE06 relaxations and searches for lower states under strain of the perfect supercell, in the DFT code (168 atoms): 38 s on one H100.", "HSE06 relaxations and searches for lower states under strain, in the DFT code, 3 runs (168 atoms): 137 to 163 s each on one H200.", "DD-r²SCAN relaxation and search for lower states of the perfect supercell, in the DFT code (168 atoms): 33 s on one H100.", "DD-r²SCAN relaxation and search for lower states, in the DFT code, 3 runs (168 atoms): 33 to 63 s each on one H200.", "r²SCAN relaxation and search for lower states of the perfect supercell, in the DFT code (168 atoms): 95 s on 8 vCPUs (AMD EPYC).", "r²SCAN relaxation and search for lower states, in the DFT code, 3 runs (168 atoms): 197 to 282 s each on 8 vCPUs (AMD EPYC, Intel Xeon)."]}